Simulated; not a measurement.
{"property": "how strain changes a point defect's energies", "host": "polar Hf0.5Zr0.5O2 with its cations ordered", "formula": "HfZrO4", "defect": "Mg on a site of Hf paired with Sc on a site of Hf", "symbol": "Mg_Hf–Sc_Hf", "method": "Plane-wave PAW DFT, in a supercell of 144 sites with one k-point away from Γ, Gaussian smearing of 0.01 eV and no symmetry, at 0 K and without vibrations, dispersion or spin–orbit coupling. Each charge starts from its own lowest site, structure and spin, which a search of many sites, rebonded shapes and random moves had found in r²SCAN and HSE06, without strain and with an older build. HSE06 relaxed the atoms to 0.005 eV/Å without strain, and to 0.01 at each strain of the series. DD-r²SCAN and r²SCAN each moved the atoms again, without strain. Each method has its own lattice and elastic constants, and its cutoff's middle is 510 eV in HSE06, 570 eV in DD-r²SCAN and 570 eV in r²SCAN. DD-r²SCAN is a dielectric-dependent global hybrid on r²SCAN, whose 20.5% of exact exchange is the inverse of r²SCAN's optical permittivity. Each relaxed cell was searched for lower electronic states. A strained one starts from the unstrained structure and magnetic order, so another form may come lower under strain. Dipoles come from the stress less the perfect supercell's, averaged over the defect's own symmetry. Charged formation energies have Kumagai and Oba's correction, with r²SCAN's static permittivity and its slope in the strain. Their dipoles take the band edge's own slope, in place of the program's estimated offset.", "known_error": "Against measurements, and as a share of their mean size, HSE06 missed the volumes of 12 dopants in Si, Ge, GaAs and diamond by 20% on average, the pressure shifts of 16 levels in Si, Ge, GaAs and InP by 19%, and the traceless dipoles of 6 defects in Si and diamond by 26%, with every clear sign right. Most of those levels' shifts are largely the band's own. No other host was checked, and so no oxide or nitride.", "definitions": "Strain and stress are positive in tension. The conventional cell's a lies along x and its b in the plane of x and y, and tensors are listed as xx, yy, zz, yz, xz and xy. The elastic dipole is minus the formation energy's slope in the strain, with the atoms' chemical potentials fixed. The relaxation volume is that energy's slope in the pressure, where 1 Å³ is 6.24 meV/GPa. It's the crystal's change of volume at a fixed number of sites. An atom's listed neighbours are only its nearest, and may leave out bonds that are over about a tenth longer. A charged defect's values depend on where its electrons go, and have the Fermi level tied to the valence band's top unless they name the conduction band. Where a strain splits either edge, dipoles and slopes take its mean, while the series takes the highest valence state and the lowest conduction one. Under biaxial strain the crystal is a film on the named plane with a free face, and under uniaxial stress a bar along the named direction with free sides, both by linear elasticity. The values hold only for the printed form and its copies under the host's symmetry. Any form on an unlike site or along an unlike bond wasn't strained, though it can lie close in energy and have slopes of the other sign.", "notes": ["At the charge -3: In the search this pair lay above its separated parts at every Fermi level, so it isn't bound, and would last only while they can't move.", "By the search it can also take the charge 0, +1 and +2, at which it wasn't strained."], "host_crystal": {"space_group": "Pc", "a_b_c_Å": {"HSE06": [5.256, 5.046, 5.072], "DD-r²SCAN": [5.242, 5.034, 5.059], "r²SCAN": [5.265, 5.051, 5.078]}, "β_in_HSE06_degrees": 90.2, "volume_per_atom_Å3": {"HSE06": 11.21, "DD-r²SCAN": 11.13, "r²SCAN": 11.25}, "bulk_modulus_GPa": {"HSE06": 215, "DD-r²SCAN": 227, "r²SCAN": 214}, "elastic_constants_in_HSE06_GPa": {"C11": 370, "C12": 141, "C13": 105, "C22": 415, "C23": 132, "C25": 3, "C33": 406, "C35": 3, "C44": 95, "C46": -2, "C55": 88, "C66": 130}, "band_gap_eV": {"HSE06": 5.63, "DD-r²SCAN": 6.36, "r²SCAN": 4.47}, "gap_under_pressure_meV_per_GPa": {"HSE06": 10.9, "DD-r²SCAN": 13.5, "r²SCAN": 13.0}, "dipole_to_add_per_unit_charge_for_the_conduction_band_in_HSE06_eV": [-0.3, 3.6, 4.3, 0.0, 0.6, 0.0]}, "states": [{"charge": -1, "net_spin_μB": 0, "structure_in_HSE06": {"point_group_within_0.1_Å": "1", "in_words": "One Mg has 6 O at 1.98 to 2.32 Å, and lies 0.30 Å from a site of Hf, which in the perfect crystal has 7 neighbours at a mean 2.15 Å. One Sc has 6 O at 2.10 to 2.16 Å and 1 O at 2.40 Å, and lies on a site of Hf, which in the perfect crystal has 7 neighbours at a mean 2.15 Å. The host's other largest moves are O by 0.95 Å and O by 0.38 Å.", "nearest_atoms_Å": ["Mg -1.32 -1.50 0.07", "Sc 1.32 1.50 -0.07", "O -1.32 0.17 -0.98", "O -2.77 -2.31 1.16", "O -0.08 -2.70 1.19", "O -0.13 2.42 1.13", "O 2.92 0.35 -0.89", "O 1.82 0.41 1.71", "O 2.37 2.82 -1.40", "O 0.12 -0.04 -0.99", "O -0.24 -2.64 -1.41", "O 2.53 2.81 1.16", "O -0.81 -0.31 1.82", "O -0.33 2.53 -1.46"]}, "Bader_charges_and_volumes_in_HSE06": "Mg +1.77 e and 4.7 Å³; Sc +2.18 e and 8.2 Å³; the perfect host's Hf +2.78 e and 9.7 Å³; the perfect host's O -1.38 e and 11.9 Å³; the perfect host's Zr +2.74 e and 9.8 Å³", "elastic_dipole_eV": {"HSE06": [-3.4, 7.1, 10.4, 1.2, -1.7, 0.2], "DD-r²SCAN": [-3.9, 7.2, 10.6, 1.1, -1.9, 0.3], "r²SCAN": [-3.7, 7.1, 10.4, 1.1, -1.9, 0.3]}, "relaxation_volume_Å3": {"HSE06": 3.2, "DD-r²SCAN": 3.2, "r²SCAN": 3.3}, "relaxation_volume_with_the_Fermi_level_at_the_conduction_band_Å3": {"HSE06": 1.5, "DD-r²SCAN": 1.0, "r²SCAN": 1.2}, "slopes_of_the_formation_energy": {"meV_per_%_of_biaxial_strain": {"(0 0 1)": {"HSE06": 24, "DD-r²SCAN": 31, "r²SCAN": 29}}, "meV_per_%_of_strain_under_uniaxial_stress": {"[1 0 0]": {"HSE06": 72, "DD-r²SCAN": 79, "r²SCAN": 77}}}}, {"charge": -3, "net_spin_μB": 0, "structure_in_HSE06": {"point_group_within_0.1_Å": "1", "in_words": "One Sc has 7 O at 2.07 to 2.40 Å, and lies on a site of Hf, which in the perfect crystal has 7 neighbours at a mean 2.15 Å. One Mg has 6 O at 2.04 to 2.30 Å, and lies on a site of Hf, which in the perfect crystal has 7 neighbours at a mean 2.15 Å.", "nearest_atoms_Å": ["Sc -1.30 -1.28 -0.04", "Mg 1.30 1.28 0.04", "O 0.34 -0.29 -0.84", "O -2.28 0.37 -0.80", "O 1.82 0.34 1.86", "O -0.14 2.35 1.18", "O -0.83 -0.34 1.83", "O 3.03 0.31 -0.84", "O -2.76 -2.33 1.20", "O -0.29 -2.74 -1.32", "O -0.10 -2.71 1.22", "O 2.54 2.74 1.23", "O 2.38 2.77 -1.35", "O -2.97 -2.37 -1.37"]}, "Bader_charges_and_volumes_in_HSE06": "Sc +2.17 e and 8.3 Å³; Mg +1.77 e and 4.9 Å³", "elastic_dipole_eV": {"HSE06": [-0.2, 9.8, 9.2, -0.4, 0.6, -0.5], "DD-r²SCAN": [-0.1, 10.2, 9.7, -0.5, 0.4, -0.4], "r²SCAN": [-0.3, 9.5, 9.4, -0.5, 0.4, -0.5]}, "relaxation_volume_Å3": {"HSE06": 4.3, "DD-r²SCAN": 4.5, "r²SCAN": 4.4}, "relaxation_volume_with_the_Fermi_level_at_the_conduction_band_Å3": {"HSE06": -0.9, "DD-r²SCAN": -2.0, "r²SCAN": -1.8}, "slopes_of_the_formation_energy": {"meV_per_%_of_biaxial_strain": {"(0 0 1)": {"HSE06": -42, "DD-r²SCAN": -43, "r²SCAN": -35}}, "meV_per_%_of_strain_under_uniaxial_stress": {"[1 0 0]": {"HSE06": 46, "DD-r²SCAN": 49, "r²SCAN": 48}}}}], "levels": [{"transition": "(-1/-3)", "notes": ["These charges' lowest forms are different centres, on unlike sites, along unlike axes or with their parts exchanged. So this level and its shifts hold only if the defect can move from one to the other."], "above_the_valence_band_eV": {"HSE06": 1.67, "DD-r²SCAN": 1.95, "r²SCAN": 0.81}, "growth_of_its_distance_from_the_valence_band_meV_per_GPa": {"HSE06": 4, "DD-r²SCAN": 4, "r²SCAN": 4}, "growth_of_its_distance_from_the_conduction_band_meV_per_GPa": {"HSE06": 7, "DD-r²SCAN": 9, "r²SCAN": 9}}], "agreement_of_the_methods": "Each of the defect's volumes and slopes has 3 methods. Of the 10 that aren't close to zero, they agree on every sign, and their range is a median 15% of the largest size. They agree on the order of the charges' volumes. With r²SCAN in a supercell of 312 sites with its own shape and k-point, the relaxation volume of the charge -1 is 3.3 Å³ against 3.3, which differs by 0% of the host's volume per atom. Its dipole's components change by up to 0.2 eV and its principal values by 0.2, of at most 11.0. With r²SCAN in a supercell of 312 sites with its own shape and k-point, the relaxation volume of the charge -3 is 4.4 Å³ against 4.4, which differs by 0% of the host's volume per atom. Its dipole's components change by up to 0.2 eV and its principal values by 0.1, of at most 10.0.", "series_in_HSE06": {"hydrostatic_pressure": {"volume_change_%": [-1.5, 0.0, 1.5], "pressure_GPa": [3.38, 0.0, -3.06], "band_gap_eV": [5.668, 5.627, 5.598], "charge_-1": {"change_in_formation_energy_meV": [59, 0, -69], "mean_distance_from_Mg_to_its_5_nearest_O_Å": [2.065, 2.07, 2.075], "mean_distance_from_Sc_to_its_6_nearest_O_Å": [2.131, 2.138, 2.143]}, "charge_-3": {"change_in_formation_energy_meV": [89, 0, -91], "mean_distance_from_Sc_to_its_6_nearest_O_Å": [2.145, 2.152, 2.158], "mean_distance_from_Mg_to_its_5_nearest_O_Å": [2.13, 2.141, 2.151]}, "(-1/-3)_between_different_centres_above_the_valence_band_eV": [1.689, 1.674, 1.663]}, "biaxial_strain_on_(0 0 1)": {"strain_%": [-2.0, -1.0, 0.0, 1.0, 2.0], "stress_GPa": [-10.21, -4.89, 0.0, 4.36, 8.01], "volume_change_per_unit_strain": 1.42, "band_gap_eV": [5.648, 5.638, 5.627, 5.625, 5.643], "rise_of_the_valence_top_beyond_its_mean_slope_meV": [0, -1, 0, -4, -19], "charge_-1": {"change_in_formation_energy_meV": [-111, -37, 0, 12, 8], "mean_distance_from_Mg_to_its_5_nearest_O_Å": [2.069, 2.069, 2.07, 2.07, 2.07], "mean_distance_from_Sc_to_its_6_nearest_O_Å": [2.128, 2.133, 2.138, 2.141, 2.143]}, "charge_-3": {"change_in_formation_energy_meV": [19, 31, 0, -53, -111], "mean_distance_from_Sc_to_its_6_nearest_O_Å": [2.14, 2.147, 2.152, 2.157, 2.158], "mean_distance_from_Mg_to_its_5_nearest_O_Å": [2.12, 2.13, 2.141, 2.151, 2.16]}, "(-1/-3)_between_different_centres_above_the_valence_band_eV": [1.739, 1.708, 1.674, 1.642, 1.615]}, "uniaxial_stress_along_[1 0 0]": {"strain_%": [-1.0, 0.0, 1.0], "stress_GPa": [-3.24, 0.0, 2.98], "volume_change_per_unit_strain": 0.55, "band_gap_eV": [5.607, 5.627, 5.648], "charge_-1": {"change_in_formation_energy_meV": [-78, 0, 65], "mean_distance_from_Mg_to_its_5_nearest_O_Å": [2.072, 2.07, 2.067], "mean_distance_from_Sc_to_its_6_nearest_O_Å": [2.138, 2.138, 2.137]}, "charge_-3": {"change_in_formation_energy_meV": [-52, 0, 37], "mean_distance_from_Sc_to_its_6_nearest_O_Å": [2.153, 2.152, 2.151], "mean_distance_from_Mg_to_its_5_nearest_O_Å": [2.14, 2.141, 2.14]}, "(-1/-3)_between_different_centres_above_the_valence_band_eV": [1.687, 1.674, 1.66]}}, "run_times": ["HSE06 relaxation and search for lower states of the perfect supercell, in the DFT code (144 atoms): 38 s on one H100.", "HSE06 relaxation and search for lower states, in the DFT code, 2 runs (144 atoms): 40 to 41 s each on one H100.", "HSE06 relaxations and searches for lower states under strain of the perfect supercell, in the DFT code, 2 runs (144 atoms): 71 to 140 s each on one H200.", "HSE06 relaxations and searches for lower states under strain of the perfect supercell, in the DFT code (144 atoms): 72 s on one H100.", "HSE06 relaxations and searches for lower states under strain, in the DFT code, 2 runs (144 atoms): 279 to 396 s each on one H100.", "DD-r²SCAN relaxation and search for lower states of the perfect supercell, in the DFT code (144 atoms): 51 s on one H100.", "DD-r²SCAN relaxation and search for lower states, in the DFT code, 2 runs (144 atoms): 60 to 65 s each on one H100.", "r²SCAN relaxation and search for lower states of the perfect supercell, in the DFT code (144 atoms): 185 s on 8 vCPUs (AMD EPYC).", "r²SCAN relaxation and search for lower states, in the DFT code, 2 runs (144 atoms): 352 to 375 s each on 8 vCPUs (AMD EPYC 9755).", "r²SCAN relaxation and search for lower states of the perfect supercell, in the DFT code (312 atoms): 691 s on 32 vCPUs (AMD EPYC).", "r²SCAN relaxation and search for lower states, in the DFT code, 2 runs (312 atoms): 560 to 685 s each on 32 vCPUs (AMD EPYC 9755, Intel Xeon 6975P-C)."]}